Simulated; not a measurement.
{"formula": "Ag3PO4", "space_group": "C2/c", "property": "infrared spectrum", "method": {"name": "r²SCAN, from the harmonic vibrations at Γ and the Born charges", "program": "dft", "known_error": "In our tests of r²SCAN on 200 measured infrared and Raman lines of 41 crystals, half of the frequencies were within 1.6% and nine in ten within 7%, soft ones worst, but no intensity was compared with a measurement."}, "notes": ["By symmetry, the optical modes are 10Ag + 11Bg, seen in Raman spectra alone; and 12Au + 12Bu, seen in infrared spectra alone.", "Only a few kinds of bond are examined in naming a mode's motion, so it may also stretch others.", "The lines are at their harmonic, transverse frequencies. Stability away from Γ wasn't calculated. Intensities are areas, averaged over directions and for a mole of the formula as it's written. A relative one has the largest as 100, and is null where symmetry forbids the line. Brackets give the direction of the field that is absorbed. Only the main shares of the kinetic energy are given.", "The remaining notes are on the crystal's structure and ground state.", "r²SCAN puts Cu's and Ag's filled d levels too high, so such a compound's gap is typically 0.8 to 1.5 eV too narrow, and can close."], "caution": "Some of these results are doubtful; see the notes after them.", "structure": {"cell": {"a": 9.996, "b": 4.942, "c": 9.988, "beta": 116.16}, "sites": [["Ag", "4a", 0, 0, 0], ["Ag", "8f", 0.2369, 0.447, 0.0955], ["P", "4e", 0, 0.5084, 0.25], ["O", "8f", 0.084, 0.3278, 0.389], ["O", "8f", 0.1124, 0.312, 0.7224]], "relaxed_in": "r²SCAN", "starting_structure": "a guess, made by putting other elements into another crystal's structure, and relaxing or resizing it with learned potentials"}, "values": {"infrared_active_lines": 24, "strongest_line_cm-1": 969, "its_intensity_km_per_mol": 1021, "total_intensity_km_per_mol": 3854, "highest_polar_longitudinal_frequency_cm-1": 1028, "lines": [{"frequency_cm-1": 40, "symmetry": "Au (∥ b)", "relative_intensity": 0, "raman_active": false, "kinetic_energy": "Ag 97%"}, {"frequency_cm-1": 49, "symmetry": "Bu (⊥ b)", "relative_intensity": 1, "raman_active": false, "kinetic_energy": "Ag 89%"}, {"frequency_cm-1": 55, "symmetry": "Bg", "relative_intensity": null, "raman_active": true, "kinetic_energy": "Ag 77%, O 16%"}, {"frequency_cm-1": 57, "symmetry": "Bu (⊥ b)", "relative_intensity": 0, "raman_active": false, "kinetic_energy": "Ag 95%"}, {"frequency_cm-1": 59, "symmetry": "Ag", "relative_intensity": null, "raman_active": true, "kinetic_energy": "O 54%, Ag 30%, P 16%"}, {"frequency_cm-1": 70, "symmetry": "Au (∥ b)", "relative_intensity": 1, "raman_active": false, "kinetic_energy": "Ag 93%"}, {"frequency_cm-1": 72, "symmetry": "Bu (⊥ b)", "relative_intensity": 0, "raman_active": false, "kinetic_energy": "Ag 91%"}, {"frequency_cm-1": 73, "symmetry": "Au (∥ b)", "relative_intensity": 0, "raman_active": false, "kinetic_energy": "Ag 95%"}, {"frequency_cm-1": 79, "symmetry": "Ag", "relative_intensity": null, "raman_active": true, "kinetic_energy": "Ag 73%, O 22%"}, {"frequency_cm-1": 85, "symmetry": "Bg", "relative_intensity": null, "raman_active": true, "kinetic_energy": "Ag 80%, O 19%"}, {"frequency_cm-1": 92, "symmetry": "Au (∥ b)", "relative_intensity": 0, "raman_active": false, "kinetic_energy": "Ag 97%"}, {"frequency_cm-1": 100, "symmetry": "Bg", "relative_intensity": null, "raman_active": true, "kinetic_energy": "Ag 70%, O 22%"}, {"frequency_cm-1": 101, "symmetry": "Ag", "relative_intensity": null, "raman_active": true, "kinetic_energy": "Ag 73%, O 23%"}, {"frequency_cm-1": 103, "symmetry": "Bu (⊥ b)", "relative_intensity": 2, "raman_active": false, "kinetic_energy": "Ag 88%"}, {"frequency_cm-1": 115, "symmetry": "Au (∥ b)", "relative_intensity": 0, "raman_active": false, "kinetic_energy": "Ag 82%, O 17%"}, {"frequency_cm-1": 127, "symmetry": "Ag", "relative_intensity": null, "raman_active": true, "kinetic_energy": "Ag 98%"}, {"frequency_cm-1": 154, "symmetry": "Bu (⊥ b)", "relative_intensity": 15, "raman_active": false, "kinetic_energy": "O 56%, Ag 26%, P 18%", "motion": "shifts PO₄ groups"}, {"frequency_cm-1": 157, "symmetry": "Bg", "relative_intensity": null, "raman_active": true, "kinetic_energy": "Ag 46%, O 39%"}, {"frequency_cm-1": 194, "symmetry": "Bu (⊥ b)", "relative_intensity": 5, "raman_active": false, "kinetic_energy": "O 73%, Ag 22%", "motion": "turns PO₄ groups"}, {"frequency_cm-1": 198, "symmetry": "Bg", "relative_intensity": null, "raman_active": true, "kinetic_energy": "O 84%", "motion": "turns PO₄ groups"}, {"frequency_cm-1": 205, "symmetry": "Au (∥ b)", "relative_intensity": 14, "raman_active": false, "kinetic_energy": "O 56%, Ag 27%, P 16%", "motion": "stretches Ag–O"}, {"frequency_cm-1": 219, "symmetry": "Ag", "relative_intensity": null, "raman_active": true, "kinetic_energy": "O 73%, Ag 23%", "motion": "stretches Ag–O"}, {"frequency_cm-1": 241, "symmetry": "Au (∥ b)", "relative_intensity": 4, "raman_active": false, "kinetic_energy": "O 67%, Ag 28%", "motion": "stretches Ag–O"}, {"frequency_cm-1": 255, "symmetry": "Bu (⊥ b)", "relative_intensity": 3, "raman_active": false, "kinetic_energy": "O 92%", "motion": "turns PO₄ groups"}, {"frequency_cm-1": 265, "symmetry": "Bg", "relative_intensity": null, "raman_active": true, "kinetic_energy": "O 70%, P 24%", "motion": "shifts PO₄ groups"}, {"frequency_cm-1": 277, "symmetry": "Bu (⊥ b)", "relative_intensity": 14, "raman_active": false, "kinetic_energy": "O 54%, Ag 28%, P 18%", "motion": "stretches Ag–O"}, {"frequency_cm-1": 288, "symmetry": "Bg", "relative_intensity": null, "raman_active": true, "kinetic_energy": "O 78%", "motion": "turns PO₄ groups"}, {"frequency_cm-1": 427, "symmetry": "Au (∥ b)", "relative_intensity": 0, "raman_active": false, "kinetic_energy": "O 96%", "motion": "bends PO₄ groups"}, {"frequency_cm-1": 430, "symmetry": "Ag", "relative_intensity": null, "raman_active": true, "kinetic_energy": "O 98%", "motion": "bends PO₄ groups"}, {"frequency_cm-1": 439, "symmetry": "Au (∥ b)", "relative_intensity": 0, "raman_active": false, "kinetic_energy": "O 97%", "motion": "bends PO₄ groups"}, {"frequency_cm-1": 467, "symmetry": "Ag", "relative_intensity": null, "raman_active": true, "kinetic_energy": "O 97%", "motion": "bends PO₄ groups"}, {"frequency_cm-1": 524, "symmetry": "Bu (⊥ b)", "relative_intensity": 17, "raman_active": false, "kinetic_energy": "O 72%, P 27%", "motion": "bends PO₄ groups"}, {"frequency_cm-1": 525, "symmetry": "Bg", "relative_intensity": null, "raman_active": true, "kinetic_energy": "O 74%, P 26%", "motion": "bends PO₄ groups"}, {"frequency_cm-1": 538, "symmetry": "Ag", "relative_intensity": null, "raman_active": true, "kinetic_energy": "O 74%, P 24%", "motion": "bends PO₄ groups"}, {"frequency_cm-1": 543, "symmetry": "Au (∥ b)", "relative_intensity": 18, "raman_active": false, "kinetic_energy": "O 78%, P 21%", "motion": "bends PO₄ groups"}, {"frequency_cm-1": 557, "symmetry": "Bu (⊥ b)", "relative_intensity": 26, "raman_active": false, "kinetic_energy": "O 77%, P 22%", "motion": "bends PO₄ groups"}, {"frequency_cm-1": 578, "symmetry": "Bg", "relative_intensity": null, "raman_active": true, "kinetic_energy": "O 83%, P 16%", "motion": "bends PO₄ groups"}, {"frequency_cm-1": 914, "symmetry": "Au (∥ b)", "relative_intensity": 0, "raman_active": false, "kinetic_energy": "O 100%", "motion": "stretches P–O symmetrically"}, {"frequency_cm-1": 915, "symmetry": "Ag", "relative_intensity": null, "raman_active": true, "kinetic_energy": "O 100%", "motion": "stretches P–O symmetrically"}, {"frequency_cm-1": 952, "symmetry": "Bu (⊥ b)", "relative_intensity": 83, "raman_active": false, "kinetic_energy": "O 57%, P 43%", "motion": "stretches P–O antisymmetrically"}, {"frequency_cm-1": 956, "symmetry": "Ag", "relative_intensity": null, "raman_active": true, "kinetic_energy": "O 58%, P 42%", "motion": "stretches P–O antisymmetrically"}, {"frequency_cm-1": 959, "symmetry": "Au (∥ b)", "relative_intensity": 70, "raman_active": false, "kinetic_energy": "O 58%, P 42%", "motion": "stretches P–O antisymmetrically"}, {"frequency_cm-1": 960, "symmetry": "Bg", "relative_intensity": null, "raman_active": true, "kinetic_energy": "O 58%, P 42%", "motion": "stretches P–O antisymmetrically"}, {"frequency_cm-1": 969, "symmetry": "Bu (⊥ b)", "relative_intensity": 100, "raman_active": false, "kinetic_energy": "O 58%, P 42%", "motion": "stretches P–O antisymmetrically"}, {"frequency_cm-1": 1014, "symmetry": "Bg", "relative_intensity": null, "raman_active": true, "kinetic_energy": "O 57%, P 43%", "motion": "stretches P–O antisymmetrically"}]}, "ground_state": {"method": "r²SCAN", "program": "dft", "energy_above_hull_meV_per_atom": 0, "magnetic_order": "none"}, "notes_on_the_results": {"notes": ["The second strongest line, at 952 cm⁻¹, is 83% as strong as the strongest, so a small error could make them change places.", "The Born charges, as means over directions and each element's atoms, are 1.32 for Ag, 3.32 for P and −1.82 for O. A line's dipole needn't follow from the mean Born charges, since their principal values run from 0.91 to 1.75 for Ag and from −2.63 to −1.30 for O."]}, "run_times": {"this_property": ["r²SCAN DFPT Γ-point phonons, permittivity and Born charges with their ground state (16 atoms, 120 k-points, further k-points of its own for the field's response): 2.4 min on 16 vCPUs (AMD EPYC)."]}}